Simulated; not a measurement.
{"formula": "SnSb", "space_group": "I4mm", "property": "orbital make-up of the electronic states", "method": {"name": "r²SCAN+rVV10, with Löwdin's projections of the states", "program": "our DFT code", "known_error": "In our tests on 61 crystals, our DFT code and VASP agreed within 0.05 eV on a centre and 1 point on a share nine times in ten, but another choice of orbitals often changes a share by 10 to 60% of itself, and typically moves a centre by 0.1 eV, or by 0.3 for an early metal's d and 0.7 for a metal's p."}, "notes": ["Our DFT code projects the states on free atoms' orbitals, made orthogonal by Löwdin's method, and our own script averages over energy, so counts and shares are approximate.", "A shell's centre is the mean energy of the middle 80% of its filled states, over all its element's atoms, and its marks are the means around their 10% and 90% points. Its count includes its share of the bonds, so a formally empty shell has one too.", "Energies are from the Fermi level, and states are counted down to −17 eV. A shell may have gaps between its marks, so its centre is a mean and needn't be a level. Weight in a distant band can pull a mark far out, and the centre too.", "Densities of states are of both spins, and are converged to about 5%, except beside narrow peaks and in dips. Those at the Fermi level are averaged over about 0.1 eV, so beside a steep edge they take in its tail.", "The rest of the states lies in shells that aren't named, such as most elements' outer s, or in no orbital, as between the atoms.", "These states are calculated without spin–orbit coupling, which would split Sb 5p and Sn 5p."], "values": {"filled_shells": {"Sn 5s": {"electrons_per_atom": 1.6, "centre_eV": -7.03, "lower_mark_eV": -10.7, "upper_mark_eV": -2.2}, "Sn 5p": {"electrons_per_atom": 2.4, "centre_eV": -3.42, "lower_mark_eV": null, "upper_mark_eV": -0.8}, "Sb 5s": {"electrons_per_atom": 1.6, "centre_eV": -9.26, "lower_mark_eV": -11.2, "upper_mark_eV": -4.4}, "Sb 5p": {"electrons_per_atom": 3.3, "centre_eV": -2.94, "lower_mark_eV": -7.2, "upper_mark_eV": -0.8}}, "states_at_the_fermi_level_per_eV_per_atom": 0.31, "mean_states_per_eV_per_atom_in_ranges_from_the_fermi_level": {"−1.5 to 0 eV": 0.51, "−0.3 to 0 eV": 0.32, "0 to 0.3 eV": 0.29, "0 to 1.5 eV": 0.34}, "shares_at_the_fermi_level_percent": {"Sb 5p": 42, "Sn 5p": 34, "Sn 5s": 15, "Sb 5s": 6, "the rest": 3}, "states_at_the_fermi_level_per_eV_per_atom_of_its_element": {"Sn 5s": 0.095, "Sn 5p": 0.21, "Sb 5s": 0.034, "Sb 5p": 0.26}}, "structure": {"cell": {"a": 4.216, "c": 6.707}, "sites": [["Sn", "2a", 0, 0, 0], ["Sb", "2a", 0, 0, 0.4291]], "relaxed_in": "r²SCAN+rVV10", "starting_structure": "a guess, made by putting other elements into another crystal's structure, and relaxing or resizing it with learned potentials"}, "ground_state": {"method": "r²SCAN+rVV10", "program": "our DFT code", "energy_above_hull_meV_per_atom": 0, "magnetic_order": "none"}, "notes_on_the_results": {"notes": ["Part of Sn 5p lies far down, among the s bands, which pull its lower mark down to −9.7 eV, so that isn't given as a value.", "Within 1.5 eV of the Fermi level the density of states, per eV and atom and averaged over about 0.1 eV, is highest (0.64) at the lower end of that range. Within 1.5 eV of the Fermi level it is lowest (0.19) at the upper end of that range."]}, "run_times": {"this_property": ["Our DFT code, r²SCAN+rVV10 single point with density of states (2 atoms, 11×11×11 k-mesh, 20×20×20 k-mesh for the density of states): 27 s on 4 vCPUs (AMD EPYC)."]}}